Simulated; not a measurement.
{"formula": "La4Sn2As", "space_group": "I-42d", "property": "magnetic ordering temperature, exchange couplings and magnons", "method": {"name": "r²SCAN linear response, with a classical Monte Carlo", "program": "The DFT code and UppASD 6.0.2"}, "notes": ["The spins are turned slightly, with all the electrons free to relax, and the energy is mapped on E = −Σ J e·e over pairs of unit vectors, so a positive J favours parallel spins.", "The Curie–Weiss temperature is much rougher than an ordering temperature, and can have the wrong sign where couplings compete.", "A coupling's neighbours are the number of such pairs that an atom of its first site has, on average.", "The values leave out spin–orbit coupling."], "caution": "Some of these results are doubtful; see the notes after them.", "values": {"curie_temperature_K": 44, "mean_field_temperature_K": 50, "curie_weiss_temperature_K": 50, "model_keeps_the_order": true, "magnon_bandwidth_meV": 183, "mean_spins_with_what_they_induce_μB": {"La": 0.18}, "chief_couplings": [{"pair": "La–La", "distance_Å": 3.63, "neighbours": 1, "J_meV": 1.28}, {"pair": "La–La", "distance_Å": 3.75, "neighbours": 1, "J_meV": 1.38}, {"pair": "La–La", "distance_Å": 3.9, "neighbours": 1, "J_meV": 0.78}, {"pair": "La–La", "distance_Å": 4.18, "neighbours": 2, "J_meV": 0.5}, {"pair": "La–La", "distance_Å": 4.43, "neighbours": 2, "J_meV": 0.82}, {"pair": "La–La", "distance_Å": 4.53, "neighbours": 2, "J_meV": 0.6}]}, "structure": {"cell": {"a": 9.613, "c": 9.744}, "sites": [["La", "16e", 0.0695, 0.1906, 0.3021], ["Sn", "8d", 0.3795, 0.25, 0.125], ["As", "4a", 0, 0, 0]], "relaxed_in": "r²SCAN", "starting_structure": "a guess, made by putting other elements into a structure that a learned potential had relaxed, and scaling its cell"}, "ground_state": {"method": "r²SCAN", "program": "dft", "energy_above_hull_meV_per_atom": 44, "magnetic_order": "ferromagnetic", "kind_of_order_is_decided_in_this_method": false}, "notes_on_the_results": {"notes": ["No d or f shell in it has a moment of over 0.25 μB, so the model takes the atoms with the largest moments for its spins. Such moments needn't act as rigid spins, so its temperatures may be far off.", "In this calculation it is a metal.", "All of one atom's couplings add up to: La +12.9 meV. The model fades them out between 12 and 24 Å, and each sum is of the faded ones, though the chief couplings are given whole. Couplings that aren't listed change these sums markedly.", "In the model this order is stable against every small turn, so no spiral, canting or other order lies lower.", "Moments this small change their size as they turn, which the model leaves out, so the temperatures may be wrong by a factor of two or more.", "The magnons are from linear spin-wave theory without anisotropy, and the stiffness D of ħω = Dq² is 683 meV Å², the geometric mean of three principal values that run from 640 to 780. That is an exchange stiffness A of 0.86 pJ/m. But the long waves depend too much on distant couplings for that to be given as a value. The higher magnons would be broadened by the electrons' spin flips. The model holds these small moments at a fixed size, so its magnons may be far off.", "The response is on a k-mesh of 192 points, with a smearing of 0.1 eV.", "A metal's distant couplings converge slowly. In our test on 142 metals of up to 16 atoms, by the force theorem, a k-mesh 1.5 times as fine, with the couplings faded out by 36 Å, changed the mean-field temperature by a median 1%. It changed those stiffnesses and magnon speeds that we would give as values by a median 3%, and one in ten by over 14%, and it reversed the order's stability against small turns in 9 of the metals.", "The remaining notes are on the crystal's structure and ground state.", "The magnetic order is undecided, since the lowest states are too close to rank with confidence. DFT often gives a metal weak moments that the real one lacks, so this one's may not be real."]}, "run_times": {"this_property": ["r²SCAN single point (14 atoms, 32 k-points, spin-polarised, light settings): 36 s on 4 vCPUs (Intel Xeon).", "r²SCAN single point with exchange couplings (14 atoms, 192 k-points, spin-polarised): 10 min on 60 vCPUs (Intel Xeon).", "UppASD, classical Heisenberg Monte Carlo temperature scan with the model's ground state and spin waves (8 spins and 4,064 couplings per cell, supercells of some thousands of spins): 5.8 min on 2 vCPUs (AMD EPYC).", "Together these used 11 vCPU-hours."]}}